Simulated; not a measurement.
{"formula": "BaLaAgSi3", "space_group": "Fmmm", "property": "Bader charges", "method": {"name": "r²SCAN, with Bader's analysis of the density", "program": "our DFT code", "known_error": "In our tests on over 100 crystals, our DFT code's and VASP's mean charges of an element differed by 0.01 e in the median, and by about 0.3 e at most, in perchlorates, where our DFT code's match a calculation with all the electrons."}, "notes": ["Sites are numbered by element in the order of the structure's list, and are given only where an element's atoms differ by 0.05 e or more.", "A Bader charge is not an oxidation state: in a salt it's usually smaller, and in an alloy it also counts how the atoms share the space.", "Our own script averages the atoms' charges, and gives any maximum of the density on a bond between two like atoms of a non-metal or metalloid to those atoms.", "Electrons between the atoms, as in an electride, count as an atom's unless the density has a maximum there."], "structure": {"cell": {"a": 8.46, "b": 9.279, "c": 14.944}, "sites": [["Ba", "8f", 0.25, 0.25, 0.25], ["La", "8h", 0, 0.2395, 0], ["Ag", "8i", 0, 0, 0.3354], ["Si", "8i", 0, 0, 0.1568], ["Si", "16n", 0.2446, 0, 0.0782]], "relaxed_in": "r²SCAN", "starting_structure": "a guess, made by putting other elements into a known structure and scaling its cell"}, "values": {"mean_charges_e": {"Ba": 1.21, "La": 1.47, "Ag": -0.59, "Si": -0.7}, "charges_of_unlike_sites_e": {"Si1": -0.74, "Si2": -0.67}, "mean_basin_volumes_Å3": {"Ba": 26.1, "La": 24.4, "Ag": 24.6, "Si": 23.8}}, "ground_state": {"method": "r²SCAN", "program": "our DFT code", "energy_above_hull_meV_per_atom": 26, "magnetic_order": "none"}, "run_times": {"this_property": ["Our DFT code, r²SCAN single point with Bader charges (12 atoms, 288 k-points): 32 s on 4 vCPUs (AMD EPYC)."]}}